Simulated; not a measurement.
{"series": "Paramagnetic Al on a cation's site, where that cation's formal charge and the defect's charge add to +2, with S = 1/2", "what_changes": "the host or the site, and with them perhaps the atom that holds the spin", "about": "These values are gathered from the members' own records, and the series may have further members that aren't given here. A pair of members is compared in the methods that have both. The methods disagree on it if two put it in opposite orders, each by more than any stated margin, and it's otherwise too close to tell if one is within that margin. Signs are counted likewise. A percentage is null where the mean size is within the margin. Agreement between methods doesn't show that they're right.", "quantities": [{"quantity": "the isotropic hyperfine coupling of ²⁷Al, in MHz", "methods_and_checks": ["These are calculated by DFT in VASP, in HSE06, a dielectric-dependent PBE0, r²SCAN and PBEsol, all at HSE06's static structure, with no spin–orbit coupling. Even in the hybrids, a small isotropic part can be off by tens of per cent or more for that reason, as each record's tests on radicals show. Each cell has one k-point. For the same spin density a coupling goes as 1/S. Against measured couplings, HSE06's median error in size was 7% for nuclei other than transition-metal guests' own, which passed our check, and 39% for those, which missed it: d³ and d⁵ ions were too small, and the d⁷ and d⁸ ions of Co, Ni and Cu too large."], "members": [{"member": "Al_B(-1) in bulk hexagonal BN", "note": "never the lowest charge", "HSE06": 375.0, "DD-PBE0": 377.0, "r²SCAN": 382.0, "PBEsol": 359.0}, {"member": "Al_La(-1) in hexagonal La₂O₃", "note": "its spin is spread widely", "HSE06": 16.3}, {"member": "Al_Y(-1) in bixbyite Y₂O₃", "note": "on site 2 of Y's 2 kinds (6 O at a mean 2.28 Å in the crystal)", "HSE06": 19.0, "DD-PBE0": 18.5, "r²SCAN": 19.9, "PBEsol": 27.3}]}, {"quantity": "the net spin in the space that is nearer to the guest than to any other atom, in electrons", "methods_and_checks": ["These are calculated by DFT in VASP, in HSE06, a dielectric-dependent PBE0, r²SCAN and PBEsol, all at HSE06's static structure, with no spin–orbit coupling. Even in the hybrids, a small isotropic part can be off by tens of per cent or more for that reason, as each record's tests on radicals show. Each cell has one k-point. For the same spin density a coupling goes as 1/S. Against measured couplings, HSE06's median error in size was 7% for nuclei other than transition-metal guests' own, which passed our check, and 39% for those, which missed it: d³ and d⁵ ions were too small, and the d⁷ and d⁸ ions of Co, Ni and Cu too large."], "members": [{"member": "Al_B(-1) in bulk hexagonal BN", "note": "never the lowest charge", "HSE06": 0.242, "DD-PBE0": 0.243, "r²SCAN": 0.239, "PBEsol": 0.225}, {"member": "Al_La(-1) in hexagonal La₂O₃", "note": "its spin is spread widely", "HSE06": 0.004}, {"member": "Al_Y(-1) in bixbyite Y₂O₃", "note": "on site 2 of Y's 2 kinds (6 O at a mean 2.28 Å in the crystal)", "HSE06": 0.004, "PBEsol": 0.005}]}]}